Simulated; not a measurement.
{"formula": "Ni15In4Si", "space_group": "P4/mmm", "property": "plasma frequency and Fermi velocity", "method": {"name": "r²SCAN", "program": "The DFT code and BoltzTraP2 26.3.1", "known_error": "In our tests on 28 metals, its plasma frequencies missed the measured ones by 13% in the median and were mostly too high, most of all in the magnets Fe and FeSn, at 1.7 and 2.6 times the measured."}, "notes": ["BoltzTraP2 interpolated the bands from 1368 irreducible k-points. The sums over the Fermi surface are at 300 K, without spin–orbit coupling. The plasma frequency is Drude's, unscreened. All electrons are taken to have one mean free path λ, which isn't calculated. Correlations that make electrons heavier are left out.", "These are the figures of the magnetic order that is given, and can change much with that order."], "caution": "The crystal's structure or ground state is in some doubt; see the notes after the results.", "values": {"plasma_frequency_eV": 3.34, "rms_fermi_velocity_1e5_m_per_s": 2.67, "resistivity_times_mean_free_path_1e-16_ohm_m2": 15.0, "lowest_plasma_frequency_eV": 2.91, "highest_plasma_frequency_eV": 3.54, "resistivity_times_mean_free_path_along_best_axis_1e-16_ohm_m2": 13.5, "resistivity_times_mean_free_path_along_worst_axis_1e-16_ohm_m2": 19.3, "spin_polarisation_of_current_percent": 27}, "structure": {"cell": {"a": 3.666, "c": 18.147}, "sites": [["Ni", "1a", 0, 0, 0], ["Ni", "2e", 0, 0.5, 0.5], ["Ni", "2g", 0, 0, 0.1904], ["Ni", "2g", 0, 0, 0.3969], ["Ni", "4i", 0, 0.5, 0.0858], ["Ni", "4i", 0, 0.5, 0.2942], ["In", "2h", 0.5, 0.5, 0.1912], ["In", "2h", 0.5, 0.5, 0.3969], ["Si", "1c", 0.5, 0.5, 0]], "relaxed_in": "r²SCAN", "starting_structure": "a guess, made by putting other elements into a known structure and scaling its cell"}, "ground_state": {"method": "r²SCAN", "program": "dft", "energy_above_hull_meV_per_atom": 62, "magnetic_order": "ferromagnetic", "kind_of_order_is_decided_in_this_method": false}, "notes_on_the_results": {"notes": ["The plasma frequency is 3.54 eV in the ab plane and 2.91 along c, with a root mean square of 3.34.", "The resistivity times λ is 13.5 × 10⁻¹⁶ Ω m² in the ab plane and 19.3 along c, with a harmonic mean of 15.0.", "The mean plasma frequency is 2.66 eV for the majority spin and 2.03 eV for the minority spin, which add in squares. In these sums the two spins have 0.12 and 0.61 states per eV and atom, with root-mean-square velocities of 5.23 and 1.77 × 10⁵ m/s. With one relaxation time, the current's spin polarisation is 27%, in favour of the majority spin.", "The remaining notes are on the crystal's structure and ground state.", "The magnetic order is undecided, since the lowest states are too close to rank with confidence. DFT often gives a metal weak moments that the real one lacks, so this one's may not be real."]}, "run_times": {"this_property": ["r²SCAN single point with band energies, 20 runs (20 atoms, 900 k-points, spin-polarised): from 82 s (bands at 45 k-points) to 4.2 min (bands at 160 k-points) on 16 vCPUs (Intel Xeon), summing to 44 min.", "BoltzTraP2, band interpolation and Boltzmann transport, 5 runs (20 atoms): from 6 s (40 bands, 45 irreducible k-points) to 36 s (41 bands, 1,368 irreducible k-points) on 4 vCPUs, summing to 72 s.", "Together these used 12 vCPU-hours."]}}